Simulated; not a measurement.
{"property": "ideal shear strength", "host": "BeSe", "host_structure": "zinc-blende", "load": "shear on (1 1 1) along [-1 -1 2]", "series": ["Ideal strengths of zinc-blende BeSe", "The ideal strength of zinc-blende crystals in shear on (1 1 1) along [-1 -1 2]"], "definition": "The crystal's (1 1 1) planes, whose normal is z, are sheared evenly towards [-1 -1 2], which is x, with its atoms and the other five stresses relaxed. The ideal strength is the first peak of the true stress against the engineering strain, along a path that keeps the cell's periodicity and the symmetry that the load leaves. It is an upper bound for a crystal with no defects, and real ones usually fail far below it.", "method": "r²SCAN, PBEsol and RPBE each relaxed the crystal and followed its own path, in VASP 6.6.1 (a patched build), in a cell of 2 atoms with 8,000 k-points and Gaussian smearing of 0.1 eV. All values are from plane waves to 600 eV and the PAW datasets Be and Se_GW. Stresses were corrected for the basis's Pulay stress. An optimiser of ours relaxed whatever the load's symmetry leaves free, until what was left should change the stress by about 1% or 0.02 GPa, though a point, even the peak, can be some 6% high where the crystal is about to give way. The highest point was then nudged, within that symmetry, and relaxed again more tightly. A fall of under 2% or 0.03 GPa isn't counted as a peak. The peak is the highest calculated point, so its strain can be off by half a step, and its stress can be about 2% low. HSE06 is a single point at r²SCAN's peak, on 216 k-points. Its stress is the slope of its energy along that path, with r²SCAN's change to the finer mesh added, so it only estimates its own peak. The runs had no spin. r²SCAN's path was tested near its highest stress, and further back if it was unstable there. The test took the phonons by finite displacements (Phonopy), at the 16 wavevectors of a supercell of 32 atoms with 64 k-points, and long waves in every direction from the elastic constants under that stress. It misses instabilities at other wavevectors, and any that has healed by that strain. Wavevectors are in the conventional cell's reciprocal vectors. Gaps are those on the k-mesh. There is no spin–orbit coupling, zero-point motion or temperature.", "known_errors": "On the cases calculated so far, the main method missed its check against published measurements, most of them taken from abstracts or at second hand: a crystal's lowest limit in shear differed from the stress at an indenter's first pop-in by 38% (1.9 GPa) at the median of 22 crystals, and was the higher in 12, and the order was right in 83% of the pairs whose measurements differ by over 30%. In a sample of cases, a finer k-mesh with less smearing moved most peaks by under 1%, but several metals' by up to 7%. Where a curve pauses, the mesh can also decide whether that pause counts as the first peak, and so change the value severalfold. Single points in a second code, our DFT code, on the same structures gave most peak stresses within 2%, and all over 1 GPa within 6%. Where PBEsol's peak was estimated in the same way as HSE06's, as a test, it missed that functional's own by 1% at the median, but by over 10% in a few cases.", "peak_stress_GPa": {"r2SCAN": 14.3, "PBEsol": 14.3, "RPBE": 12.7, "HSE06": 14.6}, "agreement": "The methods span 1.9 GPa, or 14% of their mean size.", "strain_at_the_peak_percent": {"r2SCAN": 29.8, "PBEsol": 31.5, "RPBE": 28.0}, "how_the_path_ends": {"r2SCAN, PBEsol and RPBE": "The stress passes through a smooth peak."}, "earlier_instability": "In r²SCAN no tested phonon or long wave is clearly unstable at a strain of 28.0%, where the stress is 100% of its highest.", "peak_stress_over_modulus_under_this_load_r2SCAN": 0.301, "unstrained_crystal": {"space_group": "F-43m (216)", "conventional_cell_to_which_the_indices_refer": {"r2SCAN": {"a_ang": 5.167}, "PBEsol": {"a_ang": 5.135}, "RPBE": {"a_ang": 5.227}}, "modulus_under_this_load_from_the_elastic_constants_r2SCAN_GPa": 47, "the_same_from_a_parabola_through_the_path's_first_three_points_r2SCAN_GPa": 48, "structure_r2SCAN": {"cell_ang": [[1.055, -1.827, 2.983], [1.055, 1.827, 2.983], [-2.11, 0.0, 2.983]], "atoms_ang": ["Be 0.000 0.000 0.000", "Se 0.000 0.000 2.238"]}}, "path_r2SCAN": {"columns": ["strain_percent", "stress_GPa", "energy_meV_per_atom", "volume_change_percent", "strain_along_z_percent", "the_Be–Se_bond_that_stretches_most_ang", "gap_eV"], "rows": ["0.0 | 0.0 | 0.0 | 0.0 | 0.0 | 2.238 | 3.13", "1.4 | 0.68 | 0.5 | 0.0 | 0.0 | 2.238 | 3.06", "3.5 | 1.74 | 3.2 | 0.0 | 0.0 | 2.239 | 2.96", "7.0 | 3.63 | 13.2 | 0.0 | 0.2 | 2.244 | 2.78", "10.5 | 5.61 | 30.5 | 0.1 | 0.5 | 2.253 | 2.59", "14.0 | 7.65 | 55.4 | 0.1 | 0.9 | 2.267 | 2.39", "17.5 | 9.66 | 88.0 | 0.3 | 1.4 | 2.287 | 2.19", "21.0 | 11.5 | 128.2 | 0.4 | 2.2 | 2.313 | 2.0", "24.5 | 13.2 | 175.2 | 0.8 | 3.1 | 2.353 | 1.81", "28.0 | 14.2 | 227.7 | 1.4 | 4.5 | 2.419 | 1.68", "29.8 | 14.3 | 255.0 | 2.0 | 5.5 | 2.477 | 1.64", "30.6 | 14.1 | 268.5 | 2.4 | 6.1 | 2.51 | 1.59", "31.5 | 12.8 | 280.7 | 3.9 | 7.6 | 2.603 | 1.51"]}, "tests_of_stability_r2SCAN": {"columns": ["strain_percent", "lowest_phonon", "stiffness_of_the_softest_long_wave_GPa"], "rows": ["28.0 | 2.46 THz at q = (0.5, 0.5, 0) | 6.6"]}, "path_PBEsol_strain_percent_and_stress_GPa": "0.0 0.0; 1.4 0.64; 3.5 1.65; 7.0 3.44; 10.5 5.32; 14.0 7.26; 17.5 9.16; 21.0 11.0; 24.5 12.5; 28.0 13.7; 31.5 14.3; 33.2 14.1; 35.0 13.0", "path_RPBE_strain_percent_and_stress_GPa": "0.0 0.0; 1.4 0.63; 3.5 1.62; 7.0 3.35; 10.5 5.17; 14.0 7.02; 17.5 8.83; 21.0 10.5; 24.5 11.9; 28.0 12.7; 29.8 12.7", "at_the_highest_stress_r2SCAN": {"space_group": "Cm (8)", "stresses_xx_yy_zz_yz_xz_xy_GPa_tension_positive": [0.0, -0.02, -0.01, 0.0, 14.3, 0.0], "bonds_in_the_cell_with_their_lengths_unstrained_and_here_ang": ["1 Be–Se: 2.24 to 2.48", "2 Be–Se: 2.24 to 2.26", "1 Be–Se: 2.24 to 2.15"], "structure": {"cell_ang": [[1.929, -1.789, 3.147], [1.929, 1.789, 3.147], [-1.196, 0.0, 3.147]], "atoms_ang": ["Be -0.065 0.000 0.008", "Se 0.731 0.000 2.353"]}}, "gaps_there_on_HSE06's_mesh_eV": {"HSE06": 2.02, "r2SCAN": 1.65}, "run_times": ["r²SCAN relaxation of the crystal, in VASP (2 atoms): 101 s on 16 vCPUs (AMD EPYC).", "r²SCAN relaxations along the path, in VASP, 2 runs (2 atoms): 1,235 to 1,260 s each on 16 vCPUs (AMD EPYC).", "HSE06 single point at the peak, in VASP (2 atoms): 100 s on 32 vCPUs (AMD EPYC).", "r²SCAN single point at the peak, in VASP (2 atoms): 15 s on 16 vCPUs (AMD EPYC).", "r²SCAN phonons and stiffness of the unstrained crystal, in VASP (32 atoms): 824 s on 32 vCPUs (Intel Xeon).", "r²SCAN phonons and stiffness of the strained crystal, in VASP (32 atoms): 1,744 s on 32 vCPUs (Intel Xeon).", "PBEsol relaxation of the crystal, in VASP (2 atoms): 18 s on 16 vCPUs (Intel Xeon).", "PBEsol relaxations along the path, in VASP (2 atoms): 965 s on 16 vCPUs (AMD EPYC).", "RPBE relaxation of the crystal, in VASP (2 atoms): 14 s on 16 vCPUs (AMD EPYC).", "RPBE relaxations along the path, in VASP, 2 runs (2 atoms): 117 to 1,218 s each on 16 vCPUs (AMD EPYC)."]}